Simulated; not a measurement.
{"formula": "TlIn2Br3", "space_group": "P2_1/m", "property": "Bader charges", "method": {"name": "r²SCAN+rVV10, with Bader's analysis of the density", "program": "our DFT code", "known_error": "In our tests on over 100 crystals, our DFT code's and VASP's mean charges of an element differed by 0.01 e in the median, and by about 0.3 e at most, in perchlorates, where our DFT code's match a calculation with all the electrons."}, "notes": ["A Bader charge is not an oxidation state: in a salt it's usually smaller, and in an alloy it also counts how the atoms share the space.", "Our own script averages the atoms' charges, and gives any maximum of the density on a bond between two like atoms of a non-metal or metalloid to those atoms.", "The values leave out spin–orbit coupling.", "The remaining notes are on the crystal's structure and ground state.", "Without spin–orbit coupling, the gap in r²SCAN+rVV10 of a halide of Tl or Pb is typically about 10% too narrow."], "caution": "The crystal's structure or ground state is in some doubt; see the notes after the results.", "structure": {"cell": {"a": 6.526, "b": 4.566, "c": 12.903, "beta": 96.76}, "sites": [["Tl", "2e", 0.0976, 0.25, 0.2044], ["In", "2e", 0.2937, 0.25, 0.87], ["In", "2e", 0.325, 0.25, 0.5375], ["Br", "2e", 0.5776, 0.25, 0.2824], ["Br", "2e", 0.7262, 0.25, 0.953], ["Br", "2e", 0.9104, 0.25, 0.6133]], "relaxed_in": "r²SCAN+rVV10", "starting_structure": "a guess, made by putting other elements into another crystal's structure, and relaxing or resizing it with learned potentials"}, "values": {"mean_charges_e": {"Tl": 0.63, "In": 0.7, "Br": -0.68}, "mean_basin_volumes_Å3": {"Tl": 29.6, "In": 27.3, "Br": 35.6}}, "ground_state": {"method": "r²SCAN+rVV10", "program": "our DFT code", "energy_above_hull_meV_per_atom": 7, "magnetic_order": "none"}, "notes_on_the_results": {"notes": ["The remaining notes are on the crystal's structure and ground state.", "Learned potentials relaxed some other structures of this formula and put them higher, and DFT didn't calculate them, so one may still be lower."]}, "run_times": {"this_property": ["Our DFT code, r²SCAN+rVV10 single point with Bader charges (12 atoms, 120 k-points): 19 s on 16 vCPUs (AMD EPYC)."]}}